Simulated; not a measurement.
{"formula": "ThPd5Cu2", "space_group": "I4/mmm", "property": "plasma frequency and Fermi velocity", "method": {"name": "r²SCAN", "program": "The DFT code and BoltzTraP2 26.3.1", "known_error": "In our tests on 28 metals, its plasma frequencies missed the measured ones by 13% in the median and were mostly too high, most of all in the magnets Fe and FeSn, at 1.7 and 2.6 times the measured."}, "notes": ["BoltzTraP2 interpolated the bands from 1066 irreducible k-points. The sums over the Fermi surface are at 300 K, without spin–orbit coupling. The plasma frequency is Drude's, unscreened. All electrons are taken to have one mean free path λ, which isn't calculated. Correlations that make electrons heavier are left out."], "structure": {"cell": {"a": 4.215, "c": 14.208}, "sites": [["Th", "2a", 0, 0, 0], ["Pd", "2b", 0, 0, 0.5], ["Pd", "8g", 0, 0.5, 0.1421], ["Cu", "4e", 0, 0, 0.2515]], "relaxed_in": "r²SCAN", "starting_structure": "a guess, made by putting other elements into another crystal's structure, and relaxing or resizing it with learned potentials"}, "values": {"plasma_frequency_eV": 2.54, "rms_fermi_velocity_1e5_m_per_s": 4.24, "resistivity_times_mean_free_path_1e-16_ohm_m2": 39.5, "lowest_plasma_frequency_eV": 2.41, "highest_plasma_frequency_eV": 2.79, "resistivity_times_mean_free_path_along_best_axis_1e-16_ohm_m2": 33.6, "resistivity_times_mean_free_path_along_worst_axis_1e-16_ohm_m2": 43.4}, "ground_state": {"method": "r²SCAN", "program": "dft", "energy_above_hull_meV_per_atom": 0, "magnetic_order": "none"}, "notes_on_the_results": {"notes": ["The plasma frequency is 2.41 eV in the ab plane and 2.79 along c, with a root mean square of 2.54. On their own k-mesh, these sums have 0.22 states per eV and atom at the Fermi level.", "The resistivity times λ is 43.4 × 10⁻¹⁶ Ω m² in the ab plane and 33.6 along c, with a harmonic mean of 39.5."]}, "run_times": {"this_property": ["r²SCAN single point with band energies, 2 runs (8 atoms, 400 k-points): 23 s (bands at 65 k-points) and 37 s (bands at 161 k-points) on 4 vCPUs (Intel Xeon).", "r²SCAN single point with band energies, 5 runs (8 atoms, 400 k-points): from 17 s (bands at 1,066 k-points) to 19 s (bands at 387 k-points) on 16 vCPUs, summing to 91 s.", "BoltzTraP2, band interpolation and Boltzmann transport, 4 runs (8 atoms, 3 bands): from 4 s (65 irreducible k-points) to 9 s (1,066 irreducible k-points) on 4 vCPUs (AMD EPYC), summing to 23 s.", "Together these used 30 vCPU-minutes."]}}